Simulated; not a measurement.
{"material": "Pn-3m SiC₂N₄(100) on I4/mmm SnF₄(001)", "family": "junctions of semiconductors and insulators", "design": {"substrate": "SnF4", "film": "SiC2N4", "fit": 1}, "method": "One abrupt interface between two stoichiometric slabs in vacuum, at 0 K, with the film strained to the substrate. Indices are on the axes of each space group's standard setting. Each crystal was relaxed beforehand in r²SCAN+rVV10 in VASP. The learned potential PET-MAD ranked its faces and endings, and with D3 chose the arrangement, and but for magnetic metals and some other magnets set the film's thinning and inner displacements and each slab's far face, which DFT holds as they are. r²SCAN+rVV10 in our DFT code (PAW, 480 eV, dipole correction) relaxed up to 6 Å on each side of the interface, and the same atoms of each slab alone, for up to three pairs of endings. The values are those of the pair with the highest work of separation less the cost of its two cuts, which is the potential's less what the bare slabs gain in DFT. That pair's bare film is then compared, by its shape, with a table, made once beforehand, of the substrates that this library's calculations relaxed for the same cut of its face. Here the most like of them lies clearly above the lowest in a cell that tiles this one, of those with no more paired anions. So the film is also started from that lowest slab, strained to fit, and relaxed and run in the same way as the search's. It ends 0.51 J/m² lower, so the work of separation, the film's bare levels and the dipole are that film's. The field that carries the film's band edges to the interface in the joined cell is still fitted with the search's own film. Band edges are those of the unstrained bulk crystals in HSE06, plus any spin–orbit shift, lined up by the atoms' potentials in each slab's middle, and followed to the interface along any field there. The spin–orbit shifts of SnF₄ are from r²SCAN in VASP.", "check_against_measurements": {"summary": "The valence offsets were compared with published measurements on 103 pairs, whatever face was measured, and the conduction offsets on 40, many of them derived from measured gaps. They were 0.91 and 0.93 eV off (root mean square). Half of the valence offsets were within 0.38 eV, but 19 missed by over 1 eV, and the worst by 3.9 eV. Sorted afterwards, those with a face that is said to be made neutral by a partly filled plane, or with a warning of a field, did no better than predicting no change, and those with a gap of over 6 eV were about 1.2 eV off. The work and the dipole are unchecked. About a fifth of the library was added after this comparison: most of its magnets, ordered alloys and semimetals, every crystal of over 24 atoms, and those with Pr, Nd or a noble gas.", "properties": {"valence offset": {"bar": "missed, with a mean error in a change of 0.92 eV, against a bar of 0.35 and 1.76 for predicting no change", "least_change_taken_as_resolved": "0.95 eV"}, "conduction offset": {"bar": "missed, with a mean error in a change of 0.70 eV, against a bar of 0.35 and 1.42 for predicting no change", "least_change_taken_as_resolved": "0.95 eV"}}}, "known_limit": "Our DFT code often warns that a k-mesh, which is shifted off Γ, lacks the crystal's symmetry. For 107 bulk crystals with that warning, the HSE06 gaps were within 0.1 eV of VASP's. Its effect on the slabs is untested.", "warnings": ["Nothing tests how far the two crystals would react in time, or whether this interface could be grown. Other faces, endings or oxygen contents can give very different values."], "caution": "Some of these results are doubtful; see the notes after them.", "substrate": {"formula": "SnF4", "space_group": "I4/mmm", "lattice_lengths_A": [4.065, 4.065, 7.606], "face": "(001)", "cells_in_the_ending": 1, "outer_planes_before_relaxing": "F, SnF₂ at 1.9 Å", "on_the_relaxed_bare_face": "each element's outermost atom lies at a depth of 0.0 Å for F and 1.9 Å for Sn", "hse06_gap_eV": 5.54, "r2scan_rvv10_gap_without_spin_orbit_coupling_eV": 4.07, "spin_orbit_coupling_included": true, "bare_ionisation_energy_eV": 12.5, "bare_electron_affinity_eV": 6.96}, "film": {"formula": "SiC2N4", "space_group": "Pn-3m", "lattice_lengths_A": [6.639, 6.639, 6.639], "face": "(100)", "cells_in_the_ending": 1, "outer_planes_before_relaxing": "N, C at 0.7 Å, N at 1.4 Å, Si at 2.4 Å (the cut goes through a plane of N₂, and leaves it partly filled, with N)", "on_the_relaxed_bare_face": "each element's outermost atom lies at a depth of 0.0 Å for N, 0.0 Å for C and 0.9 Å for Si", "note": "The lattice lengths are the unstrained crystal's, and the bare levels the strained film's.", "hse06_gap_eV": 5.56, "r2scan_rvv10_gap_without_spin_orbit_coupling_eV": 4.79, "spin_orbit_coupling_included": false, "bare_ionisation_energy_eV": 7.52, "bare_electron_affinity_eV": 1.96}, "fit": "2 cells of SiC₂N₄(100) on 5 of SnF₄(001), with [01-1] along [120], in 82.6 Å² and 209 atoms; the film is strained by −3.2% and −3.2% in the plane and +0.0% along its normal", "values": {"valence_offset_eV": null, "conduction_offset_eV": null, "work_of_separation_J_per_m2": 0.34, "shortest_distance_across_A": 1.59, "interface_dipole_eV": null, "alignment": null}, "standard_errors": {}, "definitions": {"valence_offset_eV": "The film's valence edge less the substrate's.", "conduction_offset_eV": "The film's conduction edge less the substrate's.", "work_of_separation_J_per_m2": "The energy to part the interface into two relaxed slabs, with the film still strained.", "shortest_distance_across_A": "The shortest distance between an atom of the substrate and one of the film.", "interface_dipole_eV": "How far joining raises the film's levels against the substrate's, from where a common vacuum level puts them."}, "search": ["the learned potential PET-MAD, with D3's dispersion, relaxed 32 placings, and has a work of separation of 0.72 J/m² for this one, against its own bare slabs", "SnF₄ ends, before relaxing and in one cell of its face, in F, SnF₂ at 1.9 Å", "SiC₂N₄ ends, before relaxing and in one cell of its face, in N, C at 0.7 Å, N at 1.4 Å, Si at 2.4 Å (the cut goes through a plane of N₂, and leaves it partly filled, with N)"], "other_endings": [], "bonding": "shortest distance across 1.59 Å (Si–F, the film's atom first); contacts within 1.17 times their covalent radii and 0.7 Å of both atoms' shortest: Si–F 2.4 per nm² at 1.59–1.67 Å, N–Sn 2.4 per nm² at 2.00–2.11 Å", "structure": {"cell_A": [[4.065, 8.129, 0.0], [-8.129, 4.065, 0.0], [0.0, 0.0, 51.2]], "symbols": "F Sn F F F F Sn F F F F Sn F F F F Sn F F F F Sn F F F F Sn F F F F Sn F F F F Sn F F F F Sn F F F F Sn F F F F Sn F F F F Sn F F F F Sn F F F F Sn F F F F Sn F F F F Sn F F F F Sn F F F F Sn F F F F Sn F F F F Sn F F F F Sn F F F F Sn F F F F Sn F F F F Sn F F F F Sn F F F N C N Si N N C C N N Si N N C C N N Si N N C C N N Si N N C C N N Si N N C C N N Si N C N N C N Si N N C C N N Si N N C C N N Si N N C C N N Si N N C C N N Si N N C C N N Si N C N", "substrate_atoms": 125, "positions_from_the_learned_potential_A": [[-4.08, 4.07, 6.64], [-4.07, 4.06, 8.52], [-4.07, 6.09, 8.5], [-2.04, 4.06, 8.5], [-0.0, 8.13, 10.41], [-2.03, 6.1, 10.54], [-2.03, 6.1, 12.43], [-2.03, 4.06, 12.43], [-4.06, 6.1, 12.43], [-2.03, 6.1, 14.33], [-4.06, 4.06, 14.33], [-4.06, 4.06, 16.23], [-4.06, 6.1, 16.23], [-2.03, 4.06, 16.23], [-0.0, 8.13, 18.13], [-2.03, 6.1, 18.14], [-2.03, 6.1, 20.04], [-2.03, 4.06, 20.04], [-4.06, 6.1, 20.04], [-2.02, 6.12, 21.94], [-4.14, 4.03, 22.0], [-4.06, 4.09, 23.88], [-4.0, 6.11, 23.94], [-2.03, 4.07, 23.76], [0.15, 8.19, 25.89], [-4.08, 8.13, 6.64], [-4.07, 8.13, 8.52], [-4.07, 10.16, 8.5], [-2.04, 8.13, 8.5], [-4.07, 4.07, 10.41], [-2.03, 10.16, 10.54], [-2.03, 10.16, 12.43], [-2.03, 8.13, 12.43], [-4.06, 10.16, 12.43], [-2.03, 10.16, 14.33], [-4.06, 8.13, 14.33], [-4.06, 8.13, 16.23], [-4.06, 10.16, 16.23], [-2.03, 8.13, 16.23], [-4.06, 4.06, 18.13], [-2.03, 10.16, 18.14], [-2.03, 10.16, 20.04], [-2.03, 8.13, 20.04], [-4.06, 10.16, 20.04], [-2.01, 10.12, 21.95], [-4.0, 8.19, 22.12], [-4.06, 8.15, 24.0], [-4.11, 10.19, 24.04], [-1.96, 8.07, 24.1], [-3.8, 4.06, 25.74], [4.05, 8.13, 6.64], [4.06, 8.13, 8.52], [-0.0, 2.03, 8.5], [-6.1, 4.06, 8.5], [-4.07, 8.13, 10.41], [-6.1, 6.1, 10.54], [-6.1, 6.1, 12.43], [-6.1, 4.06, 12.43], [-0.0, 2.03, 12.43], [-6.1, 6.1, 14.33], [-8.13, 4.06, 14.33], [0.0, 0.0, 16.23], [-0.0, 2.03, 16.23], [-6.1, 4.06, 16.23], [-4.06, 8.13, 18.13], [-6.1, 6.1, 18.14], [-6.1, 6.1, 20.04], [-6.1, 4.06, 20.04], [-0.0, 2.03, 20.04], [-6.1, 6.12, 21.94], [-4.06, 12.13, 22.05], [-8.12, 4.08, 23.92], [0.02, 2.03, 23.84], [-6.09, 4.04, 24.04], [-4.12, 8.15, 25.88], [-0.01, 4.07, 6.64], [-0.0, 4.06, 8.52], [-0.0, 6.09, 8.5], [2.03, 4.06, 8.5], [-0.0, 0.0, 10.41], [2.03, 6.1, 10.54], [2.03, 6.1, 12.43], [2.03, 4.06, 12.43], [-0.0, 6.1, 12.43], [2.03, 6.1, 14.33], [0.0, 4.06, 14.33], [-0.0, 4.06, 16.23], [-0.0, 6.1, 16.23], [2.03, 4.06, 16.23], [4.06, 8.13, 18.13], [2.03, 6.1, 18.14], [2.03, 6.1, 20.04], [2.03, 4.06, 20.04], [-0.0, 6.1, 20.04], [2.03, 6.14, 21.95], [0.07, 4.16, 22.0], [0.0, 4.05, 23.87], [0.02, 6.18, 24.06], [2.03, 4.13, 23.99], [-0.18, 0.19, 25.78], [-0.01, 8.13, 6.64], [-0.0, 8.13, 8.52], [-0.0, 10.16, 8.5], [2.03, 8.13, 8.5], [-0.0, 4.07, 10.41], [-2.03, 2.03, 10.54], [-2.03, 2.03, 12.43], [2.03, 8.13, 12.43], [-4.06, 2.03, 12.43], [-2.03, 2.03, 14.33], [0.0, 8.13, 14.33], [-0.0, 8.13, 16.23], [-4.06, 2.03, 16.23], [2.03, 8.13, 16.23], [-0.0, 4.06, 18.13], [-2.03, 2.03, 18.14], [-2.03, 2.03, 20.04], [2.03, 8.13, 20.04], [-4.06, 2.03, 20.04], [-2.05, 2.01, 21.95], [-0.06, 8.14, 21.88], [-0.02, 8.16, 23.75], [0.04, 10.13, 24.03], [1.97, 8.14, 23.96], [-5.96, 6.08, 25.92], [-3.66, 5.68, 44.56], [-4.25, 6.66, 44.3], [-4.96, 7.72, 43.98], [-4.27, 8.88, 43.09], [-5.05, 9.94, 42.11], [-2.62, 8.94, 42.87], [2.19, 6.63, 41.78], [-1.7, 9.04, 42.09], [1.37, 7.39, 41.37], [-0.77, 9.15, 41.34], [0.3, 8.25, 40.38], [-4.88, 7.28, 39.47], [-6.72, 5.14, 39.47], [-4.78, 8.25, 38.75], [-6.81, 4.18, 38.75], [-4.67, 9.2, 38.04], [-2.83, 11.35, 38.03], [-3.75, 10.27, 37.1], [3.3, 7.13, 36.17], [-2.7, 9.33, 36.16], [2.33, 7.21, 35.43], [-1.73, 9.25, 35.43], [1.37, 7.3, 34.7], [-0.77, 9.16, 34.7], [0.3, 8.24, 33.77], [-4.88, 7.28, 32.83], [-6.72, 5.14, 32.83], [-4.78, 8.25, 32.11], [-6.81, 4.18, 32.11], [-4.67, 9.2, 31.4], [-2.83, 11.35, 31.39], [-3.65, 10.19, 30.46], [-4.64, 10.93, 29.32], [-2.44, 9.24, 29.75], [2.61, 6.98, 28.52], [-1.53, 8.8, 29.13], [1.76, 7.11, 27.67], [-0.54, 8.35, 28.58], [0.14, 7.42, 27.4], [-6.15, 4.05, 27.74], [-2.0, 11.13, 27.05], [-1.93, 10.1, 26.45], [2.43, 7.71, 44.56], [1.85, 8.69, 44.3], [-2.93, 1.62, 43.98], [-2.24, 2.78, 43.09], [-3.02, 3.84, 42.11], [-0.59, 2.85, 42.87], [-3.91, 4.59, 41.78], [0.33, 2.94, 42.09], [-4.73, 5.35, 41.37], [1.27, 3.06, 41.34], [-5.8, 6.21, 40.38], [1.22, 9.31, 39.47], [-0.62, 7.18, 39.47], [-2.75, 2.15, 38.75], [-0.72, 6.21, 38.75], [-2.63, 3.11, 38.04], [-0.8, 5.26, 38.03], [-1.72, 4.17, 37.1], [-2.8, 5.1, 36.17], [-0.67, 3.23, 36.16], [-3.77, 5.18, 35.43], [0.3, 3.16, 35.43], [-4.73, 5.27, 34.7], [1.26, 3.06, 34.7], [-5.79, 6.21, 33.77], [1.22, 9.31, 32.83], [-0.62, 7.18, 32.83], [-2.75, 2.15, 32.11], [-0.72, 6.21, 32.11], [-2.63, 3.11, 31.4], [-0.8, 5.26, 31.39], [-1.66, 4.12, 30.46], [-2.66, 4.99, 29.45], [-0.58, 3.14, 29.64], [-3.44, 5.48, 28.68], [0.39, 2.87, 28.99], [-4.17, 6.03, 27.9], [-6.76, 6.68, 28.37], [-5.77, 5.66, 27.45], [-0.76, 6.03, 27.06], [-0.46, 5.03, 26.44], [-0.2, 3.99, 25.87]], "relaxed_positions_A": [[-4.08, 4.07, 6.64], [-4.07, 4.06, 8.52], [-4.07, 6.09, 8.5], [-2.04, 4.06, 8.5], [-0.0, 8.13, 10.41], [-2.03, 6.1, 10.54], [-2.03, 6.1, 12.43], [-2.03, 4.06, 12.43], [-4.06, 6.1, 12.43], [-2.03, 6.1, 14.33], [-4.06, 4.06, 14.33], [-4.06, 4.06, 16.23], [-4.06, 6.1, 16.23], [-2.03, 4.06, 16.23], [0.0, 8.13, 18.13], [-2.03, 6.1, 18.14], [-2.03, 6.1, 20.04], [-2.03, 4.06, 20.04], [-4.06, 6.1, 20.04], [-1.99, 6.11, 21.93], [-4.0, 4.02, 21.94], [-4.01, 4.06, 23.83], [-3.78, 6.1, 23.98], [-1.98, 3.99, 23.8], [0.23, 8.19, 25.84], [-4.08, 8.13, 6.64], [-4.07, 8.13, 8.52], [-4.07, 10.16, 8.5], [-2.04, 8.13, 8.5], [-4.07, 4.07, 10.41], [-2.03, 10.16, 10.54], [-2.03, 10.16, 12.43], [-2.03, 8.13, 12.43], [-4.06, 10.16, 12.43], [-2.03, 10.16, 14.33], [-4.06, 8.13, 14.33], [-4.06, 8.13, 16.23], [-4.06, 10.16, 16.23], [-2.03, 8.13, 16.23], [-4.06, 4.06, 18.13], [-2.03, 10.16, 18.14], [-2.03, 10.16, 20.04], [-2.03, 8.13, 20.04], [-4.06, 10.16, 20.04], [-1.96, 10.14, 21.93], [-3.93, 8.2, 22.16], [-4.01, 8.13, 24.05], [-4.71, 10.02, 24.1], [-1.87, 8.1, 24.07], [-3.84, 3.99, 25.72], [4.05, 8.13, 6.64], [4.06, 8.13, 8.52], [-0.0, 2.03, 8.5], [-6.1, 4.06, 8.5], [-4.07, 8.13, 10.41], [-6.1, 6.1, 10.54], [-6.1, 6.1, 12.43], [-6.1, 4.06, 12.43], [0.0, 2.03, 12.43], [-6.1, 6.1, 14.33], [-8.13, 4.06, 14.33], [0.0, 0.0, 16.23], [0.0, 2.03, 16.23], [-6.1, 4.06, 16.23], [-4.06, 8.13, 18.13], [-6.1, 6.1, 18.14], [-6.1, 6.1, 20.04], [-6.1, 4.06, 20.04], [0.0, 2.03, 20.04], [-6.05, 6.17, 21.91], [-3.96, 11.92, 22.33], [-7.92, 3.83, 24.23], [-0.0, 1.89, 23.86], [-5.94, 4.52, 23.79], [-3.9, 8.04, 25.93], [-0.01, 4.07, 6.64], [-0.0, 4.06, 8.52], [-0.0, 6.09, 8.5], [2.03, 4.06, 8.5], [-0.0, 0.0, 10.41], [2.03, 6.1, 10.54], [2.03, 6.1, 12.43], [2.03, 4.06, 12.43], [0.0, 6.1, 12.43], [2.03, 6.1, 14.33], [0.0, 4.06, 14.33], [0.0, 4.06, 16.23], [0.0, 6.1, 16.23], [2.03, 4.06, 16.23], [4.06, 8.13, 18.13], [2.03, 6.1, 18.14], [2.03, 6.1, 20.04], [2.03, 4.06, 20.04], [0.0, 6.1, 20.04], [1.97, 6.1, 21.92], [0.1, 4.08, 22.06], [0.06, 3.86, 23.94], [0.08, 6.12, 24.0], [2.09, 3.75, 24.05], [-0.52, 0.39, 25.9], [-0.01, 8.13, 6.64], [-0.0, 8.13, 8.52], [-0.0, 10.16, 8.5], [2.03, 8.13, 8.5], [-0.0, 4.07, 10.41], [-2.03, 2.03, 10.54], [-2.03, 2.03, 12.43], [2.03, 8.13, 12.43], [-4.06, 2.03, 12.43], [-2.03, 2.03, 14.33], [0.0, 8.13, 14.33], [0.0, 8.13, 16.23], [-4.06, 2.03, 16.23], [2.03, 8.13, 16.23], [0.0, 4.06, 18.13], [-2.03, 2.03, 18.14], [-2.03, 2.03, 20.04], [2.03, 8.13, 20.04], [-4.06, 2.03, 20.04], [-2.03, 1.99, 21.92], [-0.04, 8.12, 21.8], [0.09, 8.09, 23.67], [0.05, 10.09, 23.91], [2.01, 8.14, 23.9], [-6.12, 5.93, 26.1], [-3.5, 5.67, 44.52], [-4.09, 6.65, 44.26], [-4.8, 7.71, 43.94], [-4.11, 8.87, 43.05], [-4.89, 9.93, 42.07], [-2.46, 8.93, 42.83], [2.35, 6.62, 41.74], [-1.54, 9.03, 42.05], [1.53, 7.38, 41.33], [-0.6, 9.15, 41.3], [0.46, 8.24, 40.34], [-4.72, 7.27, 39.43], [-6.56, 5.13, 39.43], [-4.62, 8.24, 38.72], [-6.65, 4.17, 38.71], [-4.5, 9.19, 38.0], [-2.67, 11.34, 37.99], [-3.59, 10.26, 37.06], [3.46, 7.12, 36.13], [-2.54, 9.32, 36.12], [2.49, 7.2, 35.39], [-1.57, 9.24, 35.39], [1.53, 7.29, 34.66], [-0.61, 9.15, 34.66], [0.46, 8.23, 33.73], [-4.72, 7.27, 32.79], [-6.56, 5.13, 32.79], [-4.62, 8.24, 32.07], [-6.65, 4.17, 32.07], [-4.5, 9.19, 31.36], [-2.67, 11.34, 31.35], [-3.58, 10.25, 30.43], [-4.64, 11.08, 29.4], [-2.51, 9.31, 29.54], [2.6, 7.07, 28.6], [-1.57, 8.93, 28.91], [1.74, 7.16, 27.75], [-0.59, 8.56, 28.3], [0.16, 7.45, 27.33], [-6.14, 3.63, 27.49], [-2.31, 11.23, 26.41], [-2.54, 10.72, 25.33], [2.59, 7.7, 44.52], [2.01, 8.68, 44.26], [-2.76, 1.61, 43.94], [-2.08, 2.77, 43.05], [-2.85, 3.83, 42.07], [-0.43, 2.84, 42.83], [-3.75, 4.58, 41.74], [0.49, 2.93, 42.05], [-4.57, 5.34, 41.33], [1.43, 3.05, 41.3], [-5.64, 6.2, 40.34], [1.38, 9.3, 39.43], [-0.46, 7.17, 39.43], [-2.59, 2.14, 38.72], [-0.55, 6.2, 38.71], [-2.47, 3.1, 38.0], [-0.64, 5.25, 37.99], [-1.56, 4.17, 37.06], [-2.64, 5.09, 36.13], [-0.5, 3.22, 36.12], [-3.61, 5.17, 35.39], [0.46, 3.15, 35.39], [-4.57, 5.26, 34.66], [1.42, 3.05, 34.66], [-5.63, 6.2, 33.73], [1.38, 9.3, 32.79], [-0.46, 7.17, 32.79], [-2.59, 2.14, 32.07], [-0.55, 6.2, 32.07], [-2.47, 3.1, 31.36], [-0.64, 5.25, 31.35], [-1.66, 4.25, 30.43], [-2.79, 5.28, 29.74], [-0.75, 3.47, 29.25], [-3.66, 5.51, 28.94], [0.09, 2.68, 28.89], [-4.51, 5.85, 28.16], [-7.22, 5.94, 28.53], [-5.99, 5.32, 27.56], [-0.75, 6.06, 27.05], [-0.41, 5.05, 26.46], [-0.11, 4.0, 25.93]], "largest_force_eV_per_A": 0.046}, "notes_on_the_results": {"warnings": ["SiC₂N₄'s bare levels, and so the dipole, are those of its partly filled plane, and may be far from a real surface's. So may the line-up, where the crystals hardly bond.", "The joined cell has rearranged, moving an atom of F in SnF₄ by 3.0 Å and an atom of N in SiC₂N₄ by 2.1 Å, and another search could end elsewhere.", "The crystals have begun to react or mix, and the values include that. These atoms have lost at least half of their shortest bonds to their own crystal, and are bonded to the other: 1 F of SnF₄ (from Sn to Si).", "Alone, the slab of SiC₂N₄ has rearranged, moving an atom of N by 3.4 Å. Its bare levels are that slab's, and the work is measured against it.", "The joined cell is the search's own, and wasn't started again from the lower bare film, so it may not be the lowest. A lower one would have a higher work, and could have another line-up and dipole.", "The comparison with measurements had each search's own bare slabs and joined cell, so it doesn't test a work that is found this way."], "why_null": "Values of valence_offset_eV, conduction_offset_eV, interface_dipole_eV and alignment that aren't known to be sound are left out."}, "run_times": ["structure search with the learned potential PET-MAD and D3 (209 atoms): 1,373 s on 16 vCPUs (AMD EPYC).", "r²SCAN+rVV10 potentials and edges of a bulk crystal in our DFT code, 2 runs (5 to 14 atoms): 5 s each on 16 vCPUs (AMD EPYC).", "HSE06 band edges of a bulk crystal in our DFT code, 2 runs (5 to 14 atoms): 6 to 7 s each on 16 vCPUs (AMD EPYC).", "r²SCAN+rVV10 relaxation of a slab in our DFT code, 3 runs (84 to 209 atoms): 60 to 1,153 s each on 16 vCPUs (AMD EPYC, Intel Xeon).", "r²SCAN+rVV10 single point of a slab in our DFT code (209 atoms): 318 s on 60 vCPUs (Intel Xeon).", "r²SCAN+rVV10 single point of a slab in our DFT code, 2 runs (84 to 125 atoms): 62 to 377 s each on 16 vCPUs (AMD EPYC, Intel Xeon).", "r²SCAN+rVV10 relaxation of the film that starts from the table's slab in our DFT code (84 atoms): 176 s on 16 vCPUs (Intel Xeon).", "r²SCAN+rVV10 single point of the film that starts from the table's slab in our DFT code (84 atoms): 48 s on 16 vCPUs (Intel Xeon).", "HSE06 band edges of SnF₄, at listed points and over the zone, in our DFT code (5 atoms): 9 s on 16 vCPUs (AMD EPYC).", "HSE06 band edges of SiC₂N₄, at listed points and over the zone, in our DFT code (14 atoms): 13 s on 16 vCPUs (AMD EPYC)."]}